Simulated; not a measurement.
{"property": "how strain changes a point defect's energies", "host": "zinc-blende GaAs", "formula": "GaAs", "defect": "an interstitial Au", "symbol": "Au_i", "method": "Plane-wave PAW DFT, in a supercell of 256 sites with one k-point away from Γ, Gaussian smearing of 0.01 eV and no symmetry, at 0 K and without vibrations, dispersion or spin–orbit coupling. Each charge starts from its own lowest site, structure and spin, which a search of many sites, rebonded shapes and random moves had found in r²SCAN and HSE06, without strain. Other low shapes or spins were tried again here, and any that came lower was taken. HSE06 relaxed the atoms to 0.005 eV/Å without strain, and to 0.01 at each strain of the series. DD-r²SCAN and r²SCAN each moved the atoms again, without strain. Each method has its own lattice and elastic constants, and its cutoff's middle is 390 eV in HSE06, 450 eV in DD-r²SCAN and 450 eV in r²SCAN. DD-r²SCAN is a dielectric-dependent global hybrid on r²SCAN, whose 8.6% of exact exchange is the inverse of r²SCAN's optical permittivity. G₀W₀ gives only the slope of the host's gap, on r²SCAN's orbitals and lattice and among 6×6×6 k-points, and warned that its gap or screening isn't converged. Each relaxed cell was searched for lower electronic states. A strained one starts from the unstrained structure and magnetic order, so another form may come lower under strain. Dipoles come from the stress less the perfect supercell's, averaged over the defect's own symmetry. Charged formation energies have Kumagai and Oba's correction, with r²SCAN's static permittivity and its slope in the strain. Their dipoles take the band edge's own slope, in place of the program's estimated offset.", "known_error": "Against measurements, and as a share of their mean size, HSE06 missed the volumes of 12 dopants in Si, Ge, GaAs and diamond by 20% on average, the pressure shifts of 16 levels in Si, Ge, GaAs and InP by 19%, and the traceless dipoles of 6 defects in Si and diamond by 26%, with every clear sign right. Most of those levels' shifts are largely the band's own. No other host was checked, and so no oxide or nitride.", "definitions": "Strain and stress are positive in tension. The conventional cell's a lies along x and its b in the plane of x and y, and tensors are listed as xx, yy, zz, yz, xz and xy. The elastic dipole is minus the formation energy's slope in the strain, with the atoms' chemical potentials fixed. The relaxation volume is that energy's slope in the pressure, where 1 Å³ is 6.24 meV/GPa. It's the crystal's change of volume at a fixed number of sites. An atom's listed neighbours are only its nearest, and may leave out bonds that are over about a tenth longer. A charged defect's values depend on where its electrons go, and have the Fermi level tied to the valence band's top unless they name the conduction band. Where a strain splits either edge, dipoles and slopes take its mean, while the series takes the highest valence state and the lowest conduction one. Under biaxial strain the crystal is a film on the named plane with a free face, and under uniaxial stress a bar along the named direction with free sides, both by linear elasticity. Slopes are for the printed orientation under each equivalent plane or direction. The series takes at each sign the one that lowers the energy most, as if the defect could turn.", "notes": ["By the search it can also take the charge -1, at which it wasn't strained."], "host_crystal": {"space_group": "F-43m", "a_b_c_Å": {"HSE06": [5.684, 5.684, 5.684], "DD-r²SCAN": [5.658, 5.658, 5.658], "r²SCAN": [5.668, 5.668, 5.668]}, "volume_per_atom_Å3": {"HSE06": 22.95, "DD-r²SCAN": 22.64, "r²SCAN": 22.76}, "bulk_modulus_GPa": {"HSE06": 72, "DD-r²SCAN": 75, "r²SCAN": 72}, "elastic_constants_in_HSE06_GPa": {"C11": 117, "C12": 50, "C44": 60}, "band_gap_eV": {"HSE06": 1.28, "DD-r²SCAN": 1.4, "r²SCAN": 0.96}, "gap_under_pressure_meV_per_GPa": {"HSE06": 117.0, "DD-r²SCAN": 113.9, "r²SCAN": 110.7, "G₀W₀": 123.9}, "dipole_to_add_per_unit_charge_for_the_conduction_band_in_HSE06_eV": [8.4, 8.4, 8.4, 0.0, 0.0, 0.0]}, "states": [{"charge": 1, "net_spin_μB": 0, "structure_in_HSE06": {"point_group_within_0.04_Å": "3m", "in_words": "One Au lies between the sites, with 3 As at 2.55 Å and 3 Ga at 2.56 Å.", "nearest_atoms_Å": ["Au 0.00 0.00 0.00", "As 0.77 -0.77 -2.30", "As -2.30 -0.77 0.77", "As 0.77 2.30 0.77", "Ga -0.77 -2.31 -0.77", "Ga 2.31 0.77 -0.77", "Ga -0.77 0.77 2.31"]}, "Bader_charges_and_volumes_in_HSE06": "Au -0.36 e and 21.9 Å³; the perfect host's As -0.82 e and 29.4 Å³; the perfect host's Ga +0.82 e and 16.5 Å³", "elastic_dipole_eV": {"HSE06": [10.2, 10.2, 10.2, 0.8, -0.8, 0.8], "DD-r²SCAN": [10.7, 10.7, 10.7, 0.7, -0.7, 0.7], "r²SCAN": [10.5, 10.5, 10.5, 0.7, -0.7, 0.7]}, "relaxation_volume_Å3": {"HSE06": 22.8, "DD-r²SCAN": 22.8, "r²SCAN": 23.3}, "relaxation_volume_with_the_Fermi_level_at_the_conduction_band_Å3": {"HSE06": 41.5, "DD-r²SCAN": 41.0, "r²SCAN": 41.1}, "slopes_of_the_formation_energy": {"meV_per_%_of_biaxial_strain": {"(0 0 1), (0 1 0), (1 0 0)": {"HSE06": -118, "DD-r²SCAN": -122, "r²SCAN": -121}}, "meV_per_%_of_strain_under_uniaxial_stress": {"[1 1 0], [1 0 -1], [0 1 1]": {"HSE06": -65, "DD-r²SCAN": -67, "r²SCAN": -67}, "[1 -1 0], [0 1 -1], [1 0 1]": {"HSE06": -50, "DD-r²SCAN": -52, "r²SCAN": -52}}}}], "agreement_of_the_methods": "Each of the defect's volumes and slopes has 3 methods. Of the 5 that aren't close to zero, they agree on every sign, and their range is a median 3% of the largest size.", "series_in_HSE06": {"hydrostatic_pressure": {"volume_change_%": [-1.5, 0.0, 1.5], "pressure_GPa": [1.12, 0.0, -1.04], "band_gap_eV": [1.413, 1.285, 1.158], "charge_+1": {"change_in_formation_energy_meV": [156, 0, -149], "the_same_at_the_conduction_band_meV": [285, 0, -275], "mean_distance_from_Au_to_its_3_nearest_As_Å": [2.54, 2.547, 2.555]}}, "biaxial_strain_on_(0 0 1)_unless_another_is_named": {"strain_%": [-2.0, -1.0, 0.0, 1.0, 2.0], "stress_GPa": [-2.67, -1.29, 0.0, 1.2, 2.32], "volume_change_per_unit_strain": 1.15, "band_gap_eV": [1.392, 1.342, 1.285, 1.114, 0.947], "rise_of_the_valence_top_beyond_its_mean_slope_meV": [82, 39, 0, 72, 141], "what_spin–orbit_coupling_would_add_to_that_rise_meV": [1, 1, 0, -29, -48], "charge_+1": {"change_in_formation_energy_meV": [324, 158, 0, -44, -88], "the_same_at_the_conduction_band_meV": [431, 215, 0, -214, -425], "mean_distance_from_Au_to_its_3_nearest_As_Å": [2.536, 2.541, 2.547, 2.554, 2.56]}}, "uniaxial_stress_along_[1 1 0]_unless_another_is_named": {"strain_%": [-1.0, 0.0, 1.0], "stress_GPa": [-1.25, 0.0, 1.19], "volume_change_per_unit_strain": 0.56, "band_gap_eV": [1.27, 1.285, 1.2], "rise_of_the_valence_top_beyond_its_mean_slope_meV": [59, 0, 34], "what_spin–orbit_coupling_would_add_to_that_rise_meV": [-24, 0, -7], "charge_+1": {"direction": ["[1 -1 0]", null, "[1 1 0]"], "change_in_formation_energy_meV": [108, 0, -31], "the_same_at_the_conduction_band_meV": [93, 0, -116], "mean_distance_from_Au_to_its_3_nearest_As_Å": [2.546, 2.547, 2.552]}}}, "run_times": ["r²SCAN relaxation and search for lower states of the perfect supercell, in the DFT code (256 atoms): 281 s on 32 vCPUs (AMD EPYC).", "r²SCAN relaxation, in the DFT code, 2 runs (257 atoms): 368 to 860 s each on 16 vCPUs (AMD EPYC 9755).", "HSE06 relaxation and search for lower states of the perfect supercell, in the DFT code (256 atoms): 90 s on one H200.", "HSE06 relaxation and search for lower states, in the DFT code (257 atoms): 107 s on one H100.", "HSE06 relaxations and searches for lower states under strain of the perfect supercell, in the DFT code, 4 runs (256 atoms): 169 to 311 s each on one H200.", "HSE06 relaxations and searches for lower states under strain, in the DFT code (257 atoms): 792 s on one H100.", "DD-r²SCAN relaxation and search for lower states of the perfect supercell, in the DFT code (256 atoms): 122 s on one H200.", "DD-r²SCAN relaxation and search for lower states, in the DFT code (257 atoms): 142 s on one H100.", "r²SCAN relaxation and search for lower states, in the DFT code (257 atoms): 692 s on 32 vCPUs (AMD EPYC 9755)."]}